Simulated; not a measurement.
{"formula": "Sc3Ir7Si4", "space_group": "C2/m", "property": "plasma frequency and Fermi velocity", "method": {"name": "r²SCAN", "program": "The DFT code and BoltzTraP2 26.3.1", "known_error": "In our tests on 28 metals, its plasma frequencies missed the measured ones by 13% in the median and were mostly too high, most of all in the magnets Fe and FeSn, at 1.7 and 2.6 times the measured."}, "notes": ["BoltzTraP2 interpolated the bands from 2017 irreducible k-points. The sums over the Fermi surface are at 300 K, without spin–orbit coupling. The plasma frequency is Drude's, unscreened. All electrons are taken to have one mean free path λ, which isn't calculated. Correlations that make electrons heavier are left out."], "structure": {"cell": {"a": 14.646, "b": 3.925, "c": 8.906, "beta": 123.61}, "sites": [["Sc", "2a", 0, 0, 0], ["Sc", "4i", 0.3303, 0, 0.3357], ["Ir", "2c", 0, 0, 0.5], ["Ir", "4i", 0.1639, 0, 0.4251], ["Ir", "4i", 0.3047, 0, 0.9566], ["Ir", "4i", 0.4943, 0, 0.7238], ["Si", "4i", 0.1127, 0, 0.8339], ["Si", "4i", 0.3311, 0, 0.7235]], "relaxed_in": "r²SCAN", "starting_structure": "a guess, made by putting other elements into another crystal's structure, and relaxing or resizing it with learned potentials"}, "values": {"plasma_frequency_eV": 2.58, "rms_fermi_velocity_1e5_m_per_s": 3.44, "resistivity_times_mean_free_path_1e-16_ohm_m2": 28.3, "lowest_plasma_frequency_eV": 1.63, "highest_plasma_frequency_eV": 3.21, "resistivity_times_mean_free_path_along_best_axis_1e-16_ohm_m2": 19.8, "resistivity_times_mean_free_path_along_worst_axis_1e-16_ohm_m2": 57.6}, "ground_state": {"method": "r²SCAN", "program": "dft", "energy_above_hull_meV_per_atom": 0, "magnetic_order": "none"}, "notes_on_the_results": {"notes": ["The plasma frequency is 3.21 eV along b, 2.64 at 13° from a and 1.63 at 13° from the normal to the ab plane, with a root mean square of 2.58. On their own k-mesh, these sums have 0.33 states per eV and atom at the Fermi level.", "The resistivity times λ is 19.8 × 10⁻¹⁶ Ω m² along b, 26.3 at 11° from a and 57.6 at 11° from the normal to the ab plane, with a harmonic mean of 28.3."]}, "run_times": {"this_property": ["r²SCAN single point with band energies, 8 runs (14 atoms, 240 k-points): from 12 s (bands at 295 k-points) to 50 s (bands at 1,009 k-points) on 16 vCPUs, summing to 3.6 min.", "BoltzTraP2, band interpolation and Boltzmann transport, 4 runs (14 atoms, 6 bands): from 2 s (111 irreducible k-points) to 17 s (2,017 irreducible k-points) on 4 vCPUs (AMD EPYC), summing to 25 s.", "Together these used 59 vCPU-minutes."]}}